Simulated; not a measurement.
{"reaction": "AlH(CH3)Cl + H2 → AlH2Cl + CH4", "what": "Hydrogenolysis in the gas: one H of H2 takes the place of CH3 on Al, and that leaves with the other.", "about": "One reaction of two uncharged molecules in the gas. The first is a precursor for atomic layer or chemical vapour deposition, a fragment of one or the product of its earlier exchanges, and the other a co-reactant, etchant, by-product or radical that it may meet. Such reactions run where doses overlap, and are only analogues of those on a surface. The reaction was listed by rule, so the same pair may react faster in another way, and its molecules may never have been made. Each is taken as a monomer, though some, such as BH3 and many of Al's, dimerise. Formulas show which atoms are joined, and no multiple bonds.", "method": {"program": "PySCF 2.15.1, in Gaussian basis sets with density fitting. Elements beyond Kr have scalar-relativistic core potentials, and lighter ones no relativity.", "search": "The learned potential OrbMol-v2 searched each molecule's shapes, conformers and spins. It sought the path from random guesses with the bonds half made, and by drawing the free molecules together, and followed each saddle down on both sides. Isomers of one complex are taken to interconvert freely.", "structures": "The lowest few forms of each molecule and the lowest path's saddles were relaxed in ωB97X-D3(BJ), in def2-TZVP with def2-SVP on C and H. So were that path's intermediates, and the reactants' complex and the deepest one where the potential binds them by over 34 kJ/mol, in one whole spin. That functional also gave the harmonic vibrations (by finite differences), the dipoles, the Mayer bond orders and the Hirshfeld charges, whose free atoms are spherical, spin-restricted Hartree–Fock ones.", "energies": "Single points on those structures in def2-TZVPD, with no counterpoise correction. ωB97M-V is the main method, and each molecule has the spin that is lowest in it. Open shells are unrestricted, and so is a singlet saddle, pair's complex or molecule with a partly filled d shell, where ωB97X-D3(BJ) finds that lower. Those states were tested for stability only in that functional, from which the others start. The d⁰ molecules of Cr, Ru and Os were tested too, unless a doubt says otherwise, but are taken as open shells only where all four functionals prefer that by 8 kJ/mol or more, since exact exchange favours it. Other singlet molecules are restricted and untested. r²SCAN has no exact exchange, and usually puts barriers too low. Spin–orbit coupling is left out, but for the levels of free O, OH and halogen atoms, which are from separate first-order PBE0 runs in our DFT code.", "CCSD(T)": "On restricted Hartree–Fock orbitals with a frozen core, in def2-TZVPP, plus MP2's change on going to def2-QZVPP. It isn't extrapolated to a complete basis. Transition metals' outer s and p shells, and the d shells of Ga to Br and In to I, are correlated in these valence bases with no counterpoise correction, which overbinds their saddles and complexes (by up to 26 kJ/mol, or 39%, in a few tests in MP2).", "thermal_terms": "Ideal gases at 1 bar, of rigid rotors with unscaled harmonic vibrations, each in one conformer. The entropy of modes under about 100 cm⁻¹ is damped by Grimme's formula. All the methods share these terms.", "rates": "Transition-state theory from the free reactants over each saddle, with Eckart's tunnelling. That is in series with their meeting, as hard spheres 5 Å across, and with the products' parting, by detailed balance with such a meeting (or for a single product, with its falling apart at kT/h). They're forward rates, in the limit of high pressure, with any complex in a steady state. An error of 10 kJ/mol changes one eightfold at 300 °C. The shared entropies' error can be tenfold too, and isn't in the spread."}, "known_errors": ["Against measurements on small molecules, ωB97M-V missed three of our five marks. Its reaction enthalpies are off by 7 kJ/mol on average (8%) in 27 cases with no transition metal, which passed, and by 20 (24%) in 14 with one, which missed. Its 16 rates of abstraction are off threefold on average, which passed. Its 12 other rates are off twentyfold, and their changes between like cases by 106%, which missed. The worst are its only two of transition metals: Ti(NMe2)4 with NH3 is ten million times too slow, for no known reason, and Fe(CO)4 with H2, which changes spin, 20,000 times too fast. Its 20 activation energies are off by 7 kJ/mol (42%), which missed. In that order CCSD(T), which lacks that Ti case, is off by 6%, 16%, elevenfold, eightfold and 21%. Four more cases have no calculated rate. Nearly all the rates are of silanes and germanes, and none is of Mo, W, Ru, Rh or Ir, nor of an exchange between centres, a silylation, an addition to an oxo or a transfer of O.", "In 47 random cases with a rate, most of them small, a separate search from other random starts gave one over ten times higher in 1 (2%), by 300,000 times, and over ten times lower in 2.", "DFT refines only the potential's lowest saddle for a stage, unless that fails. "], "molecules": {"AlH(CH3)Cl": {"spin": "singlet", "reacting_bonds": ["Al–C 1.94 Å, order 1.10"], "charges_e": ["Al +0.55"], "dipole_D": 1.95, "symmetry_number": 1}, "H2": {"spin": "singlet", "reacting_bonds": ["H–H 0.76 Å, order 1.00"], "dipole_D": 0.0, "symmetry_number": 2}, "AlH2Cl": {"spin": "singlet", "reacting_bonds": ["Al–H 1.57 Å, order 0.95"], "charges_e": ["Al +0.52"], "dipole_D": 1.3, "symmetry_number": 2}, "CH4": {"spin": "singlet", "reacting_bonds": ["H–C 1.10 Å, order 1.00"], "dipole_D": 0.0, "symmetry_number": 12}}, "reaction_enthalpy_at_298_K_kJ_mol": {"ωB97M-V": -7.7, "PW6B95-D3(BJ)": -9.2, "PBE0-D3(BJ)": -8.0, "r²SCAN-D4": -4.3, "CCSD(T)": -9.1, "range": "4.9 kJ/mol, of values near zero", "signs": "agree"}, "of_which_zero_point_kJ_mol": 14.6, "reaction_entropy_at_298_K_J_mol_K": 1.0, "ωB97M-V_reaction_free_energy_at_1_bar_kJ_mol": {"100 °C": -8.3, "200 °C": -8.3, "300 °C": -7.9, "400 °C": -7.3}, "paths": [{"whole_spin": "singlet", "tries": 192, "path": "The lowest found. A lower one may exist.", "stages": [{"saddle_between": "the reactants' complex and the products' complex, by descents in DFT", "imaginary_mode_cm-1": "1464i", "enthalpy_over_the_free_reactants_at_298_K_kJ_mol": {"ωB97M-V": 125.8, "PW6B95-D3(BJ)": 120.2, "PBE0-D3(BJ)": 106.4, "r²SCAN-D4": 103.2, "CCSD(T)": 129.6, "range": "26.4 kJ/mol, 23% of their mean size", "signs": "agree"}, "of_which_zero_point_kJ_mol": 13.6, "entropy_at_298_K_J_mol_K": -122.2, "parting": ["Al–C 2.10 Å, order 0.69", "H–H 1.07 Å, order 0.38"], "forming": ["Al–H 1.74 Å, order 0.49", "H–C 1.48 Å, order 0.29"], "other_bonds_between_the_two": ["Al–H 1.65 Å, order 0.32"], "charge_on_the_first_reactants_atoms_e": 0.0, "structure_Å": "Al 0.00 0.00 0.00; C -0.43 2.02 -0.38; H -0.99 2.09 0.57; H -1.13 2.15 -1.21; H 0.27 2.87 -0.35; Cl 0.78 -0.23 1.94; H -1.05 -0.96 -0.65; H 1.31 0.35 -1.09; H 0.69 1.20 -0.90"}]}], "rates": {"°C": [100, 200, 300, 400], "log10_rate_constant_cm3_per_molecule_and_s": {"ωB97M-V": [-29.6, -26.1, -23.7, -22.0], "PW6B95-D3(BJ)": [-28.8, -25.5, -23.2, -21.6], "PBE0-D3(BJ)": [-26.9, -23.9, -21.9, -20.5], "r²SCAN-D4": [-26.5, -23.6, -21.6, -20.2], "CCSD(T)": [-30.1, -26.5, -24.1, -22.3], "range": [3.6, 2.9, 2.5, 2.1]}, "ωB97M-V_log10_chance_per_collision": [-20.8, -17.3, -15.0, -13.3], "ωB97M-V_limited_at_300_°C_by": "a saddle", "ωB97M-V_tunnelling_factor_at_the_highest_saddle": [6.0, 2.7, 1.9, 1.6]}, "run_times": ["search over shapes, conformers and spins, with the learned potential OrbMol-v2, 4 runs (2 to 7 atoms): 9 to 19 s each on 4 vCPUs (AMD EPYC, Intel Xeon).", "ωB97X-D3(BJ) relaxations and vibrations, and single points in four functionals, in PySCF, 4 runs (2 to 7 atoms): 8 to 58 s each on 4 vCPUs (AMD EPYC).", "search for a reaction's path, with the learned potential OrbMol-v2, 2 runs (9 atoms): 167 to 294 s each on 16 vCPUs (AMD EPYC).", "ωB97X-D3(BJ) saddle search and vibrations, and single points in four functionals, in PySCF (9 atoms): 368 s on 4 vCPUs (AMD EPYC).", "CCSD(T) in a triple-zeta basis, and MP2 in that and a quadruple-zeta one, in PySCF, 5 runs (2 to 9 atoms): 4 to 155 s each on 4 vCPUs (AMD EPYC)."]}